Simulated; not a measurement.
{"material": "F-43m AlAs(111)A on P-3m1 La₂O₃(0001)", "family": "junctions of semiconductors and insulators", "design": {"substrate": "La2O3", "film": "AlAs", "fit": 1}, "method": "One abrupt interface between two stoichiometric slabs in vacuum, at 0 K, with the film strained to the substrate. Indices are on the axes of each space group's standard setting. Each crystal was relaxed beforehand in r²SCAN+rVV10 in VASP. The learned potential PET-MAD ranked its faces and endings, and with D3 chose the arrangement, and but for magnetic metals and some other magnets set the film's thinning and inner displacements and each slab's far face, which DFT holds as they are. r²SCAN+rVV10 in our DFT code (PAW, 480 eV, dipole correction) relaxed up to 6 Å on each side of the interface, and the same atoms of each slab alone, for up to three pairs of endings. The values are those of the pair with the highest work of separation less the cost of its two cuts, which is the potential's less what the bare slabs gain in DFT. Band edges are those of the unstrained bulk crystals in HSE06, plus any spin–orbit shift from r²SCAN in VASP, lined up by the atoms' potentials in each slab's middle, and followed to the interface along any field there.", "check_against_measurements": {"summary": "The valence offsets were compared with published measurements on 103 pairs, whatever face was measured, and the conduction offsets on 40, many of them derived from measured gaps. They were 0.91 and 0.93 eV off (root mean square). Half of the valence offsets were within 0.38 eV, but 19 missed by over 1 eV, and the worst by 3.9 eV. Sorted afterwards, those with a face that is said to be made neutral by a partly filled plane, or with a warning of a field, did no better than predicting no change, and those with a gap of over 6 eV were about 1.2 eV off. The work and the dipole are unchecked. About a fifth of the library was added after this comparison: most of its magnets, ordered alloys and semimetals, every crystal of over 24 atoms, and those with Pr, Nd or a noble gas.", "properties": {"valence offset": {"bar": "missed, with a mean error in a change of 0.92 eV, against a bar of 0.35 and 1.76 for predicting no change", "least_change_taken_as_resolved": "0.95 eV"}, "conduction offset": {"bar": "missed, with a mean error in a change of 0.70 eV, against a bar of 0.35 and 1.42 for predicting no change", "least_change_taken_as_resolved": "0.95 eV"}}}, "known_limit": "Our DFT code often warns that a k-mesh, which is shifted off Γ, lacks the crystal's symmetry. For 107 bulk crystals with that warning, the HSE06 gaps were within 0.1 eV of VASP's. Its effect on the slabs is untested.", "warnings": ["Nothing tests how far the two crystals would react in time, or whether this interface could be grown. Other faces, endings or oxygen contents can give very different values."], "caution": "Some of these results are doubtful; see the notes after them.", "substrate": {"formula": "La2O3", "space_group": "P-3m1", "lattice_lengths_A": [3.924, 3.924, 6.077], "face": "(0001)", "cells_in_the_ending": 1, "outer_planes_before_relaxing": "O, La at 0.7 Å, O at 2.1 Å", "on_the_relaxed_bare_face": "each element's outermost atom lies at a depth of 0.0 Å for O and 0.6 Å for La", "hse06_gap_eV": 5.27, "r2scan_rvv10_gap_without_spin_orbit_coupling_eV": 4.18, "spin_orbit_coupling_included": true, "bare_ionisation_energy_eV": 6.37, "bare_electron_affinity_eV": 1.09}, "film": {"formula": "AlAs", "space_group": "F-43m", "lattice_lengths_A": [5.667, 5.667, 5.667], "face": "(111)A", "cells_in_the_ending": 4, "outer_planes_before_relaxing": "Al₃, As₄ at 0.8 Å", "on_the_relaxed_bare_face": "each element's outermost atom lies at a depth of 0.0 Å for Al and 0.0 Å for As", "note": "The lattice lengths are the unstrained crystal's, and the bare levels the strained film's.", "hse06_gap_eV": 1.98, "r2scan_rvv10_gap_without_spin_orbit_coupling_eV": 1.76, "spin_orbit_coupling_included": true, "bare_ionisation_energy_eV": 4.87, "bare_electron_affinity_eV": 2.89}, "fit": "4 cells of AlAs(111)A on 4 of La₂O₃(0001), with [1-10] along [11-20], in 53.3 Å² and 116 atoms; the film is strained by −2.1% and −2.1% in the plane and +1.1% along its normal", "values": {"valence_offset_eV": 3.26, "conduction_offset_eV": -0.04, "work_of_separation_J_per_m2": 1.85, "shortest_distance_across_A": 1.84, "interface_dipole_eV": 1.76, "alignment": "between types I and II, as the two conduction edges are nearly level"}, "standard_errors": {}, "definitions": {"valence_offset_eV": "The film's valence edge less the substrate's.", "conduction_offset_eV": "The film's conduction edge less the substrate's.", "work_of_separation_J_per_m2": "The energy to part the interface into two relaxed slabs, with the film still strained.", "shortest_distance_across_A": "The shortest distance between an atom of the substrate and one of the film.", "interface_dipole_eV": "How far joining raises the film's levels against the substrate's, from where a common vacuum level puts them."}, "search": ["the learned potential PET-MAD, with D3's dispersion, relaxed 32 placings of 2 pairs of endings, and has a work of separation of 2.04 J/m² for this one", "La₂O₃ ends, before relaxing and in one cell of its face, in O, La at 0.7 Å, O at 2.1 Å", "AlAs(111)A is made neutral by a partly filled outer plane, and ends, before relaxing and in 4 cells of its face, in Al₃, As₄ at 0.8 Å"], "other_endings": ["in the same DFT with AlAs ending in As, Al₄ at 2.5 Å, which ranks 0.78 J/m² behind: valence offset +2.43 eV, conduction offset −0.87 eV, dipole +2.03 eV and work of separation 1.22 J/m², with a bare ionisation energy of 5.97 eV for AlAs and Al–O nearest across (its joined cell's furthest atom, of As, moved 2.13 Å; less sure, for states deep in a bare slab's gap, a rearranged joined cell and a rearranged bare slab)"], "bonding": "shortest distance across 1.84 Å (Al–O, the film's atom first); contacts within 1.17 times their covalent radii and 0.7 Å of both atoms' shortest: Al–O 5.6 per nm² at 1.84 Å, As–La 7.5 per nm² at 3.08–3.23 Å", "structure": {"cell_A": [[7.848, 0.0, 0.0], [-3.924, 6.797, 0.0], [0.0, 0.0, 53.76]], "symbols": "O La O La O O La O La O O La O La O O La O La O O La O La O O La O La O O La O La O O La O La O O La O La O O La O La O O La O La O O La O La O Al As As As As Al Al Al Al As As As As Al Al Al Al As As As As Al Al Al Al As As As As Al Al Al Al As As As As Al Al Al Al As As As As Al Al Al Al As As As As Al Al Al", "substrate_atoms": 60, "positions_from_the_learned_potential_A": [[-0.0, 2.26, 6.99], [1.96, 1.13, 7.62], [0.0, 0.01, 9.16], [-0.0, 2.26, 10.65], [1.96, 1.13, 11.32], [-0.0, 2.27, 13.09], [1.96, 1.13, 13.75], [0.0, 0.0, 15.24], [-0.0, 2.27, 16.73], [1.96, 1.13, 17.39], [-0.02, 2.25, 19.25], [1.96, 1.09, 19.81], [-3.68, 6.66, 21.35], [0.0, 2.27, 22.81], [1.96, 1.17, 23.62], [-1.96, 5.66, 6.99], [-0.0, 4.53, 7.62], [-1.96, 3.4, 9.16], [-1.96, 5.66, 10.65], [0.0, 4.53, 11.32], [-1.96, 5.66, 13.09], [-0.0, 4.53, 13.75], [-1.96, 3.4, 15.24], [-1.96, 5.66, 16.73], [-0.0, 4.53, 17.39], [-1.96, 5.66, 19.08], [-0.04, 4.55, 19.81], [-1.96, 3.69, 21.36], [-1.97, 5.66, 22.79], [0.03, 4.51, 23.62], [3.92, 2.26, 6.99], [5.88, 1.13, 7.62], [3.93, 0.01, 9.16], [3.92, 2.26, 10.65], [5.89, 1.13, 11.32], [3.92, 2.27, 13.09], [5.89, 1.13, 13.75], [3.92, -0.0, 15.24], [3.92, 2.27, 16.73], [5.89, 1.13, 17.39], [3.95, 2.25, 19.25], [5.89, 1.13, 19.87], [-0.25, 6.65, 21.37], [3.91, 2.27, 22.8], [5.88, 1.13, 22.57], [1.96, 5.66, 6.99], [3.92, 4.53, 7.62], [1.96, 3.4, 9.16], [1.96, 5.66, 10.65], [3.93, 4.53, 11.32], [1.96, 5.66, 13.09], [3.92, 4.53, 13.75], [1.96, 3.4, 15.24], [1.96, 5.66, 16.73], [3.92, 4.53, 17.39], [1.96, 5.69, 19.25], [3.96, 4.55, 19.81], [1.96, 3.4, 21.51], [1.95, 5.66, 22.8], [3.88, 4.51, 23.62], [7.83, 0.01, 46.77], [-2.07, 5.72, 45.75], [2.04, 5.72, 45.74], [-0.01, 2.17, 45.74], [3.91, 2.27, 45.99], [5.72, 1.22, 44.82], [2.1, 1.22, 44.82], [3.91, 4.36, 44.83], [-0.01, 4.54, 45.19], [-0.01, 4.53, 42.62], [3.92, 4.52, 42.4], [1.96, 1.13, 42.4], [5.87, 1.13, 42.4], [3.92, 6.79, 41.61], [-0.01, 6.79, 41.61], [5.88, 3.39, 41.61], [1.95, 3.39, 41.61], [1.95, 3.39, 39.16], [5.88, 3.39, 39.16], [-0.01, 6.79, 39.16], [3.92, 6.79, 39.16], [-1.97, 5.66, 38.3], [1.95, 5.66, 38.3], [-0.01, 2.26, 38.3], [3.92, 2.26, 38.3], [3.92, 2.26, 35.85], [-0.01, 2.26, 35.85], [1.95, 5.66, 35.85], [-1.97, 5.66, 35.85], [-0.01, 4.53, 34.99], [3.92, 4.53, 34.99], [1.95, 1.13, 34.99], [5.88, 1.13, 34.99], [5.88, 1.13, 32.54], [1.95, 1.13, 32.54], [3.92, 4.53, 32.54], [-0.01, 4.53, 32.54], [1.95, 3.39, 31.68], [5.88, 3.39, 31.68], [-0.01, 6.79, 31.68], [3.92, 6.79, 31.68], [7.83, 0.0, 29.26], [3.93, 0.0, 29.26], [5.88, 3.38, 29.26], [1.96, 3.39, 29.22], [3.93, 2.25, 28.35], [-0.01, 2.25, 28.35], [1.96, 5.67, 28.35], [-1.97, 5.66, 28.48], [-1.97, 5.66, 26.06], [1.96, 5.92, 25.94], [-0.22, 2.14, 25.94], [4.14, 2.14, 25.94], [1.96, 1.24, 25.44], [3.82, 4.48, 25.43], [0.09, 4.48, 25.44]], "relaxed_positions_A": [[-0.0, 2.26, 6.99], [1.96, 1.13, 7.62], [0.0, 0.01, 9.16], [-0.0, 2.26, 10.65], [1.96, 1.13, 11.32], [0.0, 2.27, 13.09], [1.96, 1.13, 13.75], [0.0, 0.0, 15.24], [0.0, 2.27, 16.73], [1.96, 1.13, 17.39], [-0.02, 2.25, 19.23], [1.96, 1.09, 19.83], [-3.68, 6.66, 21.33], [0.0, 2.27, 22.84], [1.96, 1.16, 23.59], [-1.96, 5.66, 6.99], [-0.0, 4.53, 7.62], [-1.96, 3.4, 9.16], [-1.96, 5.66, 10.65], [0.0, 4.53, 11.32], [-1.96, 5.66, 13.09], [0.0, 4.53, 13.75], [-1.96, 3.4, 15.24], [-1.96, 5.66, 16.73], [0.0, 4.53, 17.39], [-1.96, 5.66, 19.07], [-0.04, 4.55, 19.83], [-1.96, 3.68, 21.33], [-1.97, 5.66, 22.82], [0.02, 4.52, 23.59], [3.92, 2.26, 6.99], [5.88, 1.13, 7.62], [3.93, 0.01, 9.16], [3.92, 2.26, 10.65], [5.89, 1.13, 11.32], [3.92, 2.27, 13.09], [5.89, 1.13, 13.75], [3.92, 0.0, 15.24], [3.92, 2.27, 16.73], [5.89, 1.13, 17.39], [3.95, 2.25, 19.24], [5.89, 1.13, 19.9], [-0.24, 6.66, 21.33], [3.92, 2.27, 22.83], [5.88, 1.13, 22.57], [1.96, 5.66, 6.99], [3.92, 4.53, 7.62], [1.96, 3.4, 9.16], [1.96, 5.66, 10.65], [3.93, 4.53, 11.32], [1.96, 5.66, 13.09], [3.92, 4.53, 13.75], [1.96, 3.4, 15.24], [1.96, 5.66, 16.73], [3.92, 4.53, 17.39], [1.96, 5.69, 19.24], [3.96, 4.55, 19.83], [1.96, 3.4, 21.47], [1.96, 5.66, 22.83], [3.9, 4.52, 23.59], [7.83, 0.01, 46.77], [-2.06, 5.72, 45.75], [2.04, 5.72, 45.74], [-0.01, 2.18, 45.74], [3.91, 2.27, 45.99], [5.72, 1.23, 44.83], [2.1, 1.22, 44.83], [3.91, 4.36, 44.83], [-0.01, 4.55, 45.19], [-0.0, 4.53, 42.62], [3.92, 4.52, 42.41], [1.96, 1.13, 42.4], [5.88, 1.13, 42.41], [3.92, 6.79, 41.61], [-0.0, 6.79, 41.61], [5.88, 3.4, 41.61], [1.96, 3.4, 41.61], [1.96, 3.4, 39.16], [5.88, 3.4, 39.16], [-0.0, 6.79, 39.16], [3.92, 6.79, 39.16], [-1.97, 5.66, 38.3], [1.96, 5.66, 38.3], [-0.0, 2.26, 38.3], [3.92, 2.26, 38.3], [3.92, 2.26, 35.85], [-0.0, 2.26, 35.85], [1.96, 5.66, 35.85], [-1.97, 5.66, 35.85], [-0.0, 4.53, 35.0], [3.92, 4.53, 35.0], [1.96, 1.13, 35.0], [5.88, 1.13, 35.0], [5.88, 1.13, 32.54], [1.96, 1.13, 32.54], [3.92, 4.53, 32.54], [-0.0, 4.53, 32.54], [1.96, 3.4, 31.69], [5.88, 3.4, 31.69], [-0.0, 6.79, 31.69], [3.92, 6.79, 31.69], [7.83, 0.01, 29.25], [3.94, 0.01, 29.25], [5.88, 3.38, 29.25], [1.96, 3.4, 29.21], [3.93, 2.26, 28.34], [-0.01, 2.26, 28.34], [1.96, 5.67, 28.34], [-1.97, 5.66, 28.49], [-1.97, 5.66, 26.05], [1.96, 5.92, 25.91], [-0.23, 2.14, 25.91], [4.15, 2.14, 25.91], [1.96, 1.25, 25.43], [3.82, 4.47, 25.43], [0.1, 4.47, 25.43]], "largest_force_eV_per_A": 0.037}, "notes_on_the_results": {"warnings": ["Alone, the slab of AlAs has states deep in its gap, as a face that isn't fully reconstructed does. Its bare levels, the dipole and the work may therefore be far from a real surface's, and so may the line-up where the crystals hardly bond."]}, "run_times": ["structure search with the learned potential PET-MAD and D3 (116 atoms): 390 s on 16 vCPUs (AMD EPYC).", "r²SCAN+rVV10 potentials and edges of a bulk crystal in our DFT code, 2 runs (2 to 5 atoms): 4 to 6 s each on 16 vCPUs (AMD EPYC).", "HSE06 band edges of a bulk crystal in our DFT code, 2 runs (2 to 5 atoms): 6 to 7 s each on 16 vCPUs (AMD EPYC).", "r²SCAN+rVV10 relaxation of a slab in our DFT code, 5 runs (56 to 116 atoms): 39 to 769 s each on 16 vCPUs (AMD EPYC).", "r²SCAN+rVV10 single point of a slab in our DFT code, 5 runs (56 to 116 atoms): 18 to 212 s each on 16 vCPUs (AMD EPYC, Intel Xeon)."]}